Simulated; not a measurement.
{"series": "Reactions of Ir(EtCp)(cod) in the gas: exchange at Ir–EtCp", "what_changes": "the other molecule", "about": "These values are gathered from the members' own records, and the series may have further members that aren't given here. A pair of members is compared in the methods that have both. The methods disagree on it if two put it in opposite orders, each by more than any stated margin, and it's otherwise too close to tell if one is within that margin. Signs are counted likewise. A percentage is null where the mean size is within the margin. Agreement between methods doesn't show that they're right.", "quantities": [{"quantity": "the reaction's enthalpy at 298 K, in kJ/mol", "methods_and_checks": ["Single points in def2-TZVPD in PySCF, on ωB97X-D3(BJ) structures (or in a few cases ωB97X-V's) that the learned potential OrbMol-v2 proposed, with harmonic thermal terms. Each is one reaction of free molecules in the gas, which was listed by rule, and the pair may react faster in another way. Against measurements on small molecules, ωB97M-V missed three of our five marks. Its reaction enthalpies are off by 7 kJ/mol on average (8%) in 27 cases with no transition metal, which passed, and by 20 (24%) in 14 with one, which missed. Its 16 rates of abstraction are off threefold on average, which passed. Its 12 other rates are off twentyfold, and their changes between like cases by 106%, which missed. The worst are its only two of transition metals: Ti(NMe2)4 with NH3 is ten million times too slow, for no known reason, and Fe(CO)4 with H2, which changes spin, 20,000 times too fast. Its 20 activation energies are off by 7 kJ/mol (42%), which missed. In that order CCSD(T), which lacks that Ti case, is off by 6%, 16%, elevenfold, eightfold and 21%. Four more cases have no calculated rate. Nearly all the rates are of silanes and germanes, and none is of Mo, W, Ru, Rh or Ir, nor of an exchange between centres, a silylation, an addition to an oxo or a transfer of O."], "members": [{"member": "Ir(EtCp)(cod) + Al(CH3)3 → Ir(CH3)(cod) + Al(EtCp)(CH3)2 (EtCp is ethylcyclopentadienyl, C7H9) (cod is 1,5-cyclooctadiene, C8H12)", "ωB97M-V": 186.1, "PW6B95-D3(BJ)": 168.8, "PBE0-D3(BJ)": 174.4, "r²SCAN-D4": 162.3}, {"member": "Ir(EtCp)(cod) + AlCl3 → Ir(cod)Cl + Al(EtCp)Cl2 (EtCp is ethylcyclopentadienyl, C7H9) (cod is 1,5-cyclooctadiene, C8H12)", "note": "Its own record has doubts.", "ωB97M-V": 162.3, "PW6B95-D3(BJ)": 141.0, "PBE0-D3(BJ)": 145.8, "r²SCAN-D4": 139.7}, {"member": "Ir(EtCp)(cod) + AlH3 → IrH(cod) + AlH2(EtCp) (EtCp is ethylcyclopentadienyl, C7H9) (cod is 1,5-cyclooctadiene, C8H12)", "note": "Its own record has doubts.", "ωB97M-V": 154.9, "PW6B95-D3(BJ)": 137.4, "PBE0-D3(BJ)": 142.0, "r²SCAN-D4": 129.0}, {"member": "Ir(EtCp)(cod) + CH3OH → Ir(CH3O)(cod) + EtCpH (EtCp is ethylcyclopentadienyl, C7H9) (cod is 1,5-cyclooctadiene, C8H12)", "note": "Its own record has doubts.", "ωB97M-V": 199.2, "PW6B95-D3(BJ)": 190.4, "PBE0-D3(BJ)": 190.8, "r²SCAN-D4": 168.7}, {"member": "Ir(EtCp)(cod) + HCOOH → Ir(HCOO)(cod) + EtCpH (EtCp is ethylcyclopentadienyl, C7H9) (cod is 1,5-cyclooctadiene, C8H12)", "note": "Its own record has doubts.", "ωB97M-V": 96.5, "PBE0-D3(BJ)": 97.6, "r²SCAN-D4": 74.9}, {"member": "Ir(EtCp)(cod) + HCl → Ir(cod)Cl + EtCpH (EtCp is ethylcyclopentadienyl, C7H9) (cod is 1,5-cyclooctadiene, C8H12)", "ωB97M-V": 116.3, "PW6B95-D3(BJ)": 105.3, "PBE0-D3(BJ)": 105.0, "r²SCAN-D4": 91.6}, {"member": "Ir(EtCp)(cod) + HI → Ir(cod)I + EtCpH (EtCp is ethylcyclopentadienyl, C7H9) (cod is 1,5-cyclooctadiene, C8H12)", "ωB97M-V": 93.3, "PW6B95-D3(BJ)": 79.3, "PBE0-D3(BJ)": 77.6, "r²SCAN-D4": 69.0}, {"member": "Ir(EtCp)(cod) + N2H4 → Ir(NH2NH)(cod) + EtCpH (EtCp is ethylcyclopentadienyl, C7H9) (cod is 1,5-cyclooctadiene, C8H12)", "ωB97M-V": 155.4, "PW6B95-D3(BJ)": 149.6, "PBE0-D3(BJ)": 148.2, "r²SCAN-D4": 128.5}, {"member": "Ir(EtCp)(cod) + SiH4 → Ir(SiH3)(cod) + EtCpH (EtCp is ethylcyclopentadienyl, C7H9) (cod is 1,5-cyclooctadiene, C8H12)", "ωB97M-V": 212.9, "PW6B95-D3(BJ)": 201.3, "PBE0-D3(BJ)": 196.3, "r²SCAN-D4": 188.1}], "agreement": {"margin": 4.0, "all methods": {"on_each_member's_sign": {"agree": 9, "disagree": 0}, "on_each_pair's_order": {"agree": 32, "disagree": 1, "too_close_to_tell": 3}}, "PBE0-D3(BJ) against ωB97M-V": {"on_each_member's_sign": {"agree": 9, "disagree": 0}, "on_each_pair's_order": {"agree": 32, "disagree": 0, "too_close_to_tell": 4}, "mean_difference": -11.0, "mean_absolute_difference_as_percent_of_the_mean_size": 7.4, "mean_absolute_difference_in_changes_between_members_as_percent_of_their_mean_size": 12.3}, "r²SCAN-D4 against ωB97M-V": {"on_each_member's_sign": {"agree": 9, "disagree": 0}, "on_each_pair's_order": {"agree": 34, "disagree": 0, "too_close_to_tell": 2}, "mean_difference": -25.0, "mean_absolute_difference_as_percent_of_the_mean_size": 16.3, "mean_absolute_difference_in_changes_between_members_as_percent_of_their_mean_size": 5.7}, "PW6B95-D3(BJ) against ωB97M-V": {"on_each_member's_sign": {"agree": 8, "disagree": 0}, "on_each_pair's_order": {"agree": 25, "disagree": 1, "too_close_to_tell": 2}, "mean_difference": -13.4, "mean_absolute_difference_as_percent_of_the_mean_size": 8.4, "mean_absolute_difference_in_changes_between_members_as_percent_of_their_mean_size": 12.8}}}, {"quantity": "the enthalpy of the fastest path's highest saddle over the free reactants at 298 K, in kJ/mol", "methods_and_checks": ["Single points in def2-TZVPD in PySCF, on ωB97X-D3(BJ) structures (or in a few cases ωB97X-V's) that the learned potential OrbMol-v2 proposed, with harmonic thermal terms. Each is one reaction of free molecules in the gas, which was listed by rule, and the pair may react faster in another way. Against measurements on small molecules, ωB97M-V missed three of our five marks. Its reaction enthalpies are off by 7 kJ/mol on average (8%) in 27 cases with no transition metal, which passed, and by 20 (24%) in 14 with one, which missed. Its 16 rates of abstraction are off threefold on average, which passed. Its 12 other rates are off twentyfold, and their changes between like cases by 106%, which missed. The worst are its only two of transition metals: Ti(NMe2)4 with NH3 is ten million times too slow, for no known reason, and Fe(CO)4 with H2, which changes spin, 20,000 times too fast. Its 20 activation energies are off by 7 kJ/mol (42%), which missed. In that order CCSD(T), which lacks that Ti case, is off by 6%, 16%, elevenfold, eightfold and 21%. Four more cases have no calculated rate. Nearly all the rates are of silanes and germanes, and none is of Mo, W, Ru, Rh or Ir, nor of an exchange between centres, a silylation, an addition to an oxo or a transfer of O."], "members": [{"member": "Ir(EtCp)(cod) + Al(CH3)3 → Ir(CH3)(cod) + Al(EtCp)(CH3)2 (EtCp is ethylcyclopentadienyl, C7H9) (cod is 1,5-cyclooctadiene, C8H12)", "ωB97M-V": 96.8, "PW6B95-D3(BJ)": 88.1, "PBE0-D3(BJ)": 90.5, "r²SCAN-D4": 81.3}, {"member": "Ir(EtCp)(cod) + AlH3 → IrH(cod) + AlH2(EtCp) (EtCp is ethylcyclopentadienyl, C7H9) (cod is 1,5-cyclooctadiene, C8H12)", "note": "Its own record has doubts.", "ωB97M-V": 35.8, "PW6B95-D3(BJ)": 23.1, "PBE0-D3(BJ)": 22.6, "r²SCAN-D4": 16.1}, {"member": "Ir(EtCp)(cod) + CH3OH → Ir(CH3O)(cod) + EtCpH (EtCp is ethylcyclopentadienyl, C7H9) (cod is 1,5-cyclooctadiene, C8H12)", "note": "Its own record has doubts.", "ωB97M-V": 112.3, "PW6B95-D3(BJ)": 110.0, "PBE0-D3(BJ)": 98.6, "r²SCAN-D4": 70.3}, {"member": "Ir(EtCp)(cod) + HCOOH → Ir(HCOO)(cod) + EtCpH (EtCp is ethylcyclopentadienyl, C7H9) (cod is 1,5-cyclooctadiene, C8H12)", "note": "Its own record has doubts.", "ωB97M-V": 110.6, "PW6B95-D3(BJ)": 104.4, "PBE0-D3(BJ)": 91.8, "r²SCAN-D4": 59.0}, {"member": "Ir(EtCp)(cod) + HCl → Ir(cod)Cl + EtCpH (EtCp is ethylcyclopentadienyl, C7H9) (cod is 1,5-cyclooctadiene, C8H12)", "ωB97M-V": 100.7, "PW6B95-D3(BJ)": 89.4, "PBE0-D3(BJ)": 85.9, "r²SCAN-D4": 72.2}, {"member": "Ir(EtCp)(cod) + HI → Ir(cod)I + EtCpH (EtCp is ethylcyclopentadienyl, C7H9) (cod is 1,5-cyclooctadiene, C8H12)", "ωB97M-V": 66.7, "PW6B95-D3(BJ)": 55.5, "PBE0-D3(BJ)": 49.1, "r²SCAN-D4": 43.0}, {"member": "Ir(EtCp)(cod) + N2H4 → Ir(NH2NH)(cod) + EtCpH (EtCp is ethylcyclopentadienyl, C7H9) (cod is 1,5-cyclooctadiene, C8H12)", "ωB97M-V": 136.6, "PW6B95-D3(BJ)": 129.4, "PBE0-D3(BJ)": 112.5, "r²SCAN-D4": 82.4}, {"member": "Ir(EtCp)(cod) + SiH4 → Ir(SiH3)(cod) + EtCpH (EtCp is ethylcyclopentadienyl, C7H9) (cod is 1,5-cyclooctadiene, C8H12)", "ωB97M-V": 121.1, "PW6B95-D3(BJ)": 127.3, "PBE0-D3(BJ)": 105.2, "r²SCAN-D4": 105.4}], "agreement": {"margin": 4.0, "all methods": {"on_each_member's_sign": {"agree": 8, "disagree": 0}, "on_each_pair's_order": {"agree": 20, "disagree": 4, "too_close_to_tell": 4}}, "PW6B95-D3(BJ) against ωB97M-V": {"on_each_member's_sign": {"agree": 8, "disagree": 0}, "on_each_pair's_order": {"agree": 25, "disagree": 0, "too_close_to_tell": 3}, "mean_difference": -6.67, "mean_absolute_difference_as_percent_of_the_mean_size": 8.4, "mean_absolute_difference_in_changes_between_members_as_percent_of_their_mean_size": 18.7}, "PBE0-D3(BJ) against ωB97M-V": {"on_each_member's_sign": {"agree": 8, "disagree": 0}, "on_each_pair's_order": {"agree": 25, "disagree": 0, "too_close_to_tell": 3}, "mean_difference": -15.5, "mean_absolute_difference_as_percent_of_the_mean_size": 15.9, "mean_absolute_difference_in_changes_between_members_as_percent_of_their_mean_size": 16.0}, "r²SCAN-D4 against ωB97M-V": {"on_each_member's_sign": {"agree": 8, "disagree": 0}, "on_each_pair's_order": {"agree": 20, "disagree": 4, "too_close_to_tell": 4}, "mean_difference": -31.4, "mean_absolute_difference_as_percent_of_the_mean_size": 32.1, "mean_absolute_difference_in_changes_between_members_as_percent_of_their_mean_size": 50.5}}}]}